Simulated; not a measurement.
{"material": "Cmcm CaAg(010) on P-31m Li₂ZrF₆(10-10)", "family": "metals on semiconductors and insulators", "design": {"substrate": "Li2ZrF6", "film": "CaAg", "fit": 1}, "method": "One abrupt interface between two stoichiometric slabs in vacuum, at 0 K, with the film strained to the substrate. Indices are on the axes of each space group's standard setting. Each crystal was relaxed beforehand in r²SCAN+rVV10 in VASP. The learned potential PET-MAD ranked its faces and endings, and with D3 chose the arrangement, and but for magnetic metals and some other magnets set the film's thinning and inner displacements and each slab's far face, which DFT holds as they are. r²SCAN+rVV10 in our DFT code (PAW, 480 eV, dipole correction) relaxed up to 6 Å on each side of the interface, and the same atoms of each slab alone, for up to three pairs of endings. The values are those of the pair with the highest work of separation less the cost of its two cuts, which is the potential's less what the bare slabs gain in DFT. Band edges are those of the unstrained bulk crystals in HSE06, plus any spin–orbit shift from r²SCAN in VASP, lined up by the atoms' potentials in each slab's middle, and followed to the interface along any field there.", "check_against_measurements": {"summary": "The barriers were compared with published measurements on 249 pairs, whatever face was measured and with a pair's two barriers related by its measured gap, and were 0.45 eV off for electrons and 0.53 for holes (root mean square), with the largest misses on wide gaps. Their differences between two substrates under one metal beat predicting none, though for electrons only narrowly without the gaps of over 5 eV, but those between two metals on one substrate didn't: they were 0.44 eV off against 0.38, though 70% of those measured at 0.2 eV or more had the right sign. The works were compared with those of 62 pairs, mostly from liquid drops on ceramics or glass and then raised by 28% (the median by which the solid metals' calculated surface energies exceed their liquids' measured surface tensions), and were 0.76 J/m² too high on average, most of all on nitrides, SiC and diamond, and their differences were worse than predicting none (1.04 against 0.54 J/m²). The dipole is unchecked. Where two metals' barriers were calculated to differ by 0.65 eV or more, the measured difference was typically a third of that, so a ranking of metals is the calculation's, and may not hold in real contacts. The 25 electron barriers that were calculated at 0.6 eV or less, with 1.5 eV or more for holes, were 0.5 eV too low on average. About a fifth of the library was added after this comparison: most of its magnets, ordered alloys and semimetals, every crystal of over 24 atoms, and those with Pr, Nd or a noble gas. Eleven electron barriers with those metals, seven of them Cr's, were then 0.77 eV off, or 0.43 without Cr on BN, which was 2.2 eV too low. Three more were stopped unfinished.", "properties": {"electron barrier": {"bar": "missed, with an error in a change of substrate of 0.63 eV, against a bar of 0.40 and 1.31 for predicting no change", "least_change_taken_as_resolved": "0.65 eV"}, "hole barrier": {"bar": "missed, with an error in a change of substrate of 0.80 eV, against a bar of 0.40 and 1.71 for predicting no change", "least_change_taken_as_resolved": "0.8 eV"}}, "failed": {"a barrier's change between two metals on one substrate": "an error of 0.44 eV, against a bar of 0.40 and 0.38 for predicting no change", "work of separation": "an error in a change of 1.04 J/m², against a bar of 0.45 and 0.54 for predicting no change"}}, "known_limit": "Against measurements of liquid metals on crystals with a gap, this method's works of separation did worse than predicting no change. They are those of ideal, clean faces, and can be many times the measured ones, above all on diamond, SiC and nitrides.", "warnings": ["Nothing tests how far the two crystals would react in time, or whether this interface could be grown. Other faces, endings or oxygen contents can give very different values."], "caution": "Some of these results are doubtful; see the notes after them.", "substrate": {"formula": "Li2ZrF6", "space_group": "P-31m", "lattice_lengths_A": [4.905, 4.905, 4.611], "face": "(10-10)", "cells_in_the_ending": 1, "outer_planes_before_relaxing": "LiF₂, ZrF₂ at 1.4 Å, LiF₂ at 2.8 Å", "on_the_relaxed_bare_face": "each element's outermost atom lies at a depth of 0.0 Å for F, 0.2 Å for Li and 1.4 Å for Zr", "hse06_gap_eV": 8.98, "r2scan_rvv10_gap_without_spin_orbit_coupling_eV": 7.45, "spin_orbit_coupling_included": true, "bare_ionisation_energy_eV": 10.41, "bare_electron_affinity_eV": 1.42}, "film": {"formula": "CaAg", "space_group": "Cmcm", "lattice_lengths_A": [3.979, 11.276, 4.695], "face": "(010)", "cells_in_the_ending": 1, "outer_planes_before_relaxing": "Ca, Ag at 0.8 Å, Ag at 2.4 Å", "on_the_relaxed_bare_face": "each element's outermost atom lies at a depth of 0.0 Å for Ca and 0.8 Å for Ag", "note": "The lattice lengths are the unstrained crystal's, and the bare levels the strained film's.", "bare_work_function_eV": 2.87}, "fit": "5 cells of CaAg(010) on 4 of Li₂ZrF₆(10-10), with [001] along [0001], in 90.5 Å² and 240 atoms; the film is strained by −1.4% and −1.8% in the plane and +1.6% along its normal", "values": {"electron_barrier_eV": 0.52, "hole_barrier_eV": 8.47, "work_of_separation_J_per_m2": 0.53, "shortest_distance_across_A": 2.33, "interface_dipole_eV": 0.93}, "standard_errors": {"electron_barrier_eV": 0.2, "hole_barrier_eV": 0.2, "interface_dipole_eV": 0.2}, "definitions": {"electron_barrier_eV": "The substrate's conduction edge less the Fermi level.", "hole_barrier_eV": "The Fermi level less the substrate's valence edge.", "work_of_separation_J_per_m2": "The energy to part the interface into two relaxed slabs, with the film still strained.", "shortest_distance_across_A": "The shortest distance between an atom of the substrate and one of the film.", "interface_dipole_eV": "How far joining raises the film's levels against the substrate's, from where a common vacuum level puts them.", "standard_errors": "Rough allowances for tied endings, a field in a slab, charge in r²SCAN's bands or a semimetal's gap on the k-mesh. They aren't statistical, and leave out the method's own error."}, "search": ["the learned potential PET-MAD, with D3's dispersion, relaxed 32 placings, and has a work of separation of 0.93 J/m² for this one", "Li₂ZrF₆ ends, before relaxing and in one cell of its face, in LiF₂, ZrF₂ at 1.4 Å, LiF₂ at 2.8 Å", "CaAg ends, before relaxing and in one cell of its face, in Ca, Ag at 0.8 Å, Ag at 2.4 Å"], "other_endings": [], "bonding": "shortest distance across 2.33 Å (Ca–F, the film's atom first); contacts within 1.17 times their covalent radii and 0.7 Å of both atoms' shortest: Ca–F 8.8 per nm² at 2.33–2.58 Å, Ag–Li 3.3 per nm² at 2.94–3.06 Å, Ca–Li 2.2 per nm² at 3.17 Å", "structure": {"cell_A": [[4.611, 0.0, 0.0], [0.0, 19.621, 0.0], [0.0, 0.0, 50.4]], "symbols": "F F Li Zr F F Li F F F F Li Zr F F Li F F F F Li Zr F F Li F F F F Li Zr F F Li F F F F Li Zr F F Li F F F F Li Zr F F Li F F F F Li Zr F F Li F F F F Li Zr F F Li F F F F Li Zr F F Li F F F F Li Zr F F Li F F F F Li Zr F F Li F F F F Li Zr F F Li F F F F Li Zr F F Li F F F F Li Zr F F Li F F F F Li Zr F F Li F F F F Li Zr F F Li F F F F Li Zr F F Li F F F F Li Zr F F Li F F F F Li Zr F F Li F F F F Li Zr F F Li F F Ca Ag Ag Ca Ca Ag Ag Ca Ca Ag Ag Ca Ca Ag Ag Ca Ca Ag Ag Ca Ca Ag Ag Ca Ca Ag Ag Ca Ca Ag Ag Ca Ca Ag Ag Ca Ca Ag Ag Ca Ca Ag Ag Ca Ca Ag Ag Ca Ca Ag Ag Ca Ca Ag Ag Ca Ca Ag Ag Ca", "substrate_atoms": 180, "positions_from_the_learned_potential_A": [[1.22, 0.96, 6.83], [3.38, 3.94, 6.83], [4.61, 2.46, 6.99], [2.3, 4.91, 8.22], [3.54, 1.6, 8.25], [1.07, 3.3, 8.25], [4.61, 2.46, 9.72], [3.48, 4.09, 9.66], [1.12, 0.81, 9.66], [1.12, 3.27, 11.11], [3.49, 1.64, 11.11], [4.61, 4.91, 11.1], [2.31, 2.45, 12.53], [3.5, 4.09, 12.53], [1.11, 0.82, 12.53], [0.0, 0.0, 13.95], [3.5, 1.63, 13.95], [1.11, 3.27, 13.95], [1.11, 0.82, 15.36], [3.5, 4.09, 15.36], [0.0, 2.45, 15.37], [2.31, 4.91, 16.78], [3.5, 1.64, 16.78], [1.11, 3.27, 16.78], [0.0, 2.45, 18.2], [3.5, 4.09, 18.2], [1.11, 0.82, 18.2], [1.11, 3.27, 19.61], [3.5, 1.63, 19.61], [0.0, 4.91, 19.61], [2.31, 2.45, 21.03], [3.5, 4.09, 21.03], [1.11, 0.82, 21.03], [0.0, 19.61, 22.34], [3.44, 1.6, 22.52], [1.16, 3.3, 22.52], [1.06, 0.86, 23.86], [3.55, 4.05, 23.86], [4.61, 2.46, 23.8], [2.31, 0.04, 25.15], [3.54, 1.62, 25.36], [1.07, 3.29, 25.35], [4.61, 2.47, 26.74], [3.32, 3.99, 26.73], [1.29, 0.92, 26.73], [1.22, 5.87, 6.83], [3.38, 8.84, 6.83], [4.61, 7.36, 6.99], [2.3, 9.81, 8.22], [3.54, 6.51, 8.25], [1.07, 8.21, 8.25], [4.61, 7.36, 9.72], [3.48, 9.0, 9.66], [1.12, 5.71, 9.66], [1.12, 8.17, 11.11], [3.49, 6.54, 11.11], [4.61, 9.81, 11.1], [2.31, 7.36, 12.53], [3.5, 8.99, 12.53], [1.11, 5.72, 12.53], [0.0, 4.91, 13.95], [3.5, 6.54, 13.95], [1.11, 8.18, 13.95], [1.11, 5.72, 15.36], [3.5, 8.99, 15.36], [0.0, 7.36, 15.37], [2.31, 9.81, 16.78], [3.5, 6.54, 16.78], [1.11, 8.17, 16.78], [0.0, 7.36, 18.2], [3.5, 8.99, 18.2], [1.11, 5.72, 18.2], [1.11, 8.18, 19.61], [3.5, 6.54, 19.61], [0.0, 9.81, 19.61], [2.31, 7.36, 21.03], [3.5, 8.99, 21.03], [1.11, 5.72, 21.03], [4.61, 4.92, 22.34], [3.45, 6.52, 22.53], [1.13, 8.18, 22.52], [1.06, 5.78, 23.91], [3.48, 8.96, 23.97], [4.58, 7.38, 23.84], [2.3, 4.88, 25.15], [3.54, 6.46, 25.38], [0.98, 8.27, 25.5], [0.0, 7.16, 26.79], [3.19, 8.79, 26.87], [1.32, 5.68, 26.78], [1.22, 10.78, 6.83], [3.38, 13.75, 6.83], [4.61, 12.27, 6.99], [2.3, 14.72, 8.22], [3.54, 11.41, 8.25], [1.07, 13.12, 8.25], [4.61, 12.27, 9.72], [3.48, 13.9, 9.66], [1.12, 10.62, 9.66], [1.12, 13.08, 11.11], [3.49, 11.45, 11.11], [4.61, 14.72, 11.1], [2.31, 12.26, 12.53], [3.5, 13.9, 12.53], [1.11, 10.63, 12.53], [0.0, 9.81, 13.95], [3.5, 11.44, 13.95], [1.11, 13.08, 13.95], [1.11, 10.63, 15.36], [3.5, 13.9, 15.36], [0.0, 12.26, 15.37], [2.31, 14.72, 16.78], [3.5, 11.45, 16.78], [1.11, 13.08, 16.78], [0.0, 12.26, 18.2], [3.5, 13.9, 18.2], [1.11, 10.63, 18.2], [1.11, 13.08, 19.61], [3.5, 11.44, 19.61], [0.0, 14.72, 19.61], [2.31, 12.26, 21.03], [3.5, 13.9, 21.03], [1.11, 10.63, 21.03], [4.61, 9.81, 22.37], [3.47, 11.44, 22.52], [1.14, 13.09, 22.51], [1.11, 10.65, 23.95], [3.5, 13.88, 23.96], [4.61, 12.27, 23.81], [2.29, 9.8, 25.31], [3.64, 11.3, 25.39], [0.99, 13.23, 25.37], [0.01, 12.27, 26.61], [3.15, 13.58, 26.83], [1.47, 10.97, 26.84], [1.22, 15.68, 6.83], [3.38, 18.65, 6.83], [4.61, 17.17, 6.99], [2.3, 0.0, 8.22], [3.54, 16.32, 8.25], [1.07, 18.02, 8.25], [4.61, 17.17, 9.72], [3.48, 18.81, 9.66], [1.12, 15.52, 9.66], [1.12, 17.98, 11.11], [3.49, 16.35, 11.11], [4.61, 19.62, 11.1], [2.31, 17.17, 12.53], [3.5, 18.8, 12.53], [1.11, 15.53, 12.53], [0.0, 14.72, 13.95], [3.5, 16.35, 13.95], [1.11, 17.99, 13.95], [1.11, 15.53, 15.36], [3.5, 18.8, 15.36], [0.0, 17.17, 15.37], [2.31, 19.62, 16.78], [3.5, 16.35, 16.78], [1.11, 17.98, 16.78], [0.0, 17.17, 18.2], [3.5, 18.8, 18.2], [1.11, 15.53, 18.2], [1.11, 17.99, 19.61], [3.5, 16.35, 19.61], [0.0, 19.62, 19.61], [2.31, 17.17, 21.03], [3.5, 18.8, 21.03], [1.11, 15.53, 21.03], [4.61, 14.72, 22.37], [3.47, 16.35, 22.53], [1.16, 18.0, 22.52], [1.14, 15.58, 23.96], [3.55, 18.75, 23.91], [0.03, 17.16, 23.84], [2.33, 14.74, 25.3], [3.64, 16.27, 25.51], [1.08, 18.07, 25.37], [0.0, 17.39, 26.78], [3.28, 18.86, 26.78], [1.42, 15.75, 26.87], [0.0, 4.42, 43.57], [2.31, 2.46, 42.77], [0.0, 2.47, 41.12], [2.3, 4.42, 40.34], [4.61, 2.46, 37.92], [2.3, 4.43, 37.12], [4.61, 0.5, 35.44], [2.3, 2.47, 34.65], [0.0, 4.41, 32.18], [2.3, 2.47, 31.28], [4.61, 2.46, 29.68], [2.29, 0.38, 28.78], [0.0, 8.35, 43.57], [2.31, 6.39, 42.77], [0.0, 6.39, 41.12], [2.3, 8.35, 40.34], [4.61, 6.39, 37.92], [2.3, 8.35, 37.12], [4.61, 4.43, 35.44], [2.3, 6.39, 34.65], [0.02, 8.38, 32.24], [2.31, 6.38, 31.41], [0.01, 6.51, 29.8], [2.31, 4.55, 28.78], [0.0, 12.27, 43.57], [2.31, 10.31, 42.77], [0.0, 10.31, 41.12], [2.3, 12.27, 40.34], [4.61, 10.31, 37.92], [2.3, 12.27, 37.12], [4.61, 8.35, 35.44], [2.3, 10.31, 34.65], [4.61, 12.27, 32.31], [2.31, 10.4, 31.48], [0.01, 10.49, 29.87], [2.41, 8.49, 29.05], [0.0, 16.2, 43.57], [2.31, 14.23, 42.77], [0.0, 14.24, 41.12], [2.3, 16.2, 40.34], [4.61, 14.24, 37.92], [2.3, 16.2, 37.12], [4.61, 12.28, 35.44], [2.3, 14.24, 34.65], [4.59, 16.18, 32.24], [2.3, 14.16, 31.48], [4.6, 14.06, 29.88], [2.31, 12.27, 28.83], [0.0, 0.5, 43.57], [2.31, 18.16, 42.77], [0.0, 18.16, 41.12], [2.3, 0.5, 40.34], [4.61, 18.16, 37.92], [2.3, 0.5, 37.12], [4.61, 16.2, 35.44], [2.3, 18.16, 34.65], [4.61, 0.52, 32.18], [2.3, 18.18, 31.41], [4.6, 18.04, 29.8], [2.21, 16.06, 29.05]], "relaxed_positions_A": [[1.22, 0.96, 6.83], [3.38, 3.94, 6.83], [4.61, 2.46, 6.99], [2.3, 4.91, 8.22], [3.54, 1.6, 8.25], [1.07, 3.3, 8.25], [4.61, 2.46, 9.72], [3.48, 4.09, 9.66], [1.12, 0.81, 9.66], [1.12, 3.27, 11.11], [3.49, 1.64, 11.11], [4.61, 4.91, 11.1], [2.31, 2.45, 12.53], [3.5, 4.09, 12.53], [1.11, 0.82, 12.53], [0.0, 0.0, 13.95], [3.5, 1.63, 13.95], [1.11, 3.27, 13.95], [1.11, 0.82, 15.36], [3.5, 4.09, 15.36], [0.0, 2.45, 15.37], [2.31, 4.91, 16.78], [3.5, 1.64, 16.78], [1.11, 3.27, 16.78], [0.0, 2.45, 18.2], [3.5, 4.09, 18.2], [1.11, 0.82, 18.2], [1.11, 3.27, 19.61], [3.5, 1.63, 19.61], [0.0, 4.91, 19.61], [2.31, 2.45, 21.03], [3.5, 4.09, 21.03], [1.11, 0.82, 21.03], [-0.0, 19.61, 22.4], [3.47, 1.61, 22.47], [1.14, 3.3, 22.47], [1.08, 0.86, 23.81], [3.53, 4.05, 23.81], [4.61, 2.45, 23.84], [2.31, 0.04, 25.18], [3.56, 1.62, 25.31], [1.06, 3.29, 25.31], [4.61, 2.46, 26.74], [3.31, 3.98, 26.72], [1.31, 0.93, 26.72], [1.22, 5.87, 6.83], [3.38, 8.84, 6.83], [4.61, 7.36, 6.99], [2.3, 9.81, 8.22], [3.54, 6.51, 8.25], [1.07, 8.21, 8.25], [4.61, 7.36, 9.72], [3.48, 9.0, 9.66], [1.12, 5.71, 9.66], [1.12, 8.17, 11.11], [3.49, 6.54, 11.11], [4.61, 9.81, 11.1], [2.31, 7.36, 12.53], [3.5, 8.99, 12.53], [1.11, 5.72, 12.53], [0.0, 4.91, 13.95], [3.5, 6.54, 13.95], [1.11, 8.18, 13.95], [1.11, 5.72, 15.36], [3.5, 8.99, 15.36], [0.0, 7.36, 15.37], [2.31, 9.81, 16.78], [3.5, 6.54, 16.78], [1.11, 8.17, 16.78], [0.0, 7.36, 18.2], [3.5, 8.99, 18.2], [1.11, 5.72, 18.2], [1.11, 8.18, 19.61], [3.5, 6.54, 19.61], [0.0, 9.81, 19.61], [2.31, 7.36, 21.03], [3.5, 8.99, 21.03], [1.11, 5.72, 21.03], [4.61, 4.92, 22.4], [3.47, 6.53, 22.48], [1.12, 8.18, 22.47], [1.09, 5.77, 23.86], [3.47, 8.96, 23.9], [4.59, 7.38, 23.88], [2.31, 4.87, 25.18], [3.55, 6.46, 25.33], [0.95, 8.27, 25.43], [-0.01, 7.16, 26.78], [3.12, 8.73, 26.86], [1.33, 5.7, 26.75], [1.22, 10.78, 6.83], [3.38, 13.75, 6.83], [4.61, 12.27, 6.99], [2.3, 14.72, 8.22], [3.54, 11.41, 8.25], [1.07, 13.12, 8.25], [4.61, 12.27, 9.72], [3.48, 13.9, 9.66], [1.12, 10.62, 9.66], [1.12, 13.08, 11.11], [3.49, 11.45, 11.11], [4.61, 14.72, 11.1], [2.31, 12.26, 12.53], [3.5, 13.9, 12.53], [1.11, 10.63, 12.53], [0.0, 9.81, 13.95], [3.5, 11.44, 13.95], [1.11, 13.08, 13.95], [1.11, 10.63, 15.36], [3.5, 13.9, 15.36], [0.0, 12.26, 15.37], [2.31, 14.72, 16.78], [3.5, 11.45, 16.78], [1.11, 13.08, 16.78], [0.0, 12.26, 18.2], [3.5, 13.9, 18.2], [1.11, 10.63, 18.2], [1.11, 13.08, 19.61], [3.5, 11.44, 19.61], [0.0, 14.72, 19.61], [2.31, 12.26, 21.03], [3.5, 13.9, 21.03], [1.11, 10.63, 21.03], [4.61, 9.81, 22.45], [3.49, 11.44, 22.46], [1.12, 13.08, 22.46], [1.15, 10.64, 23.9], [3.46, 13.89, 23.9], [4.61, 12.26, 23.85], [2.29, 9.79, 25.32], [3.69, 11.27, 25.33], [0.93, 13.26, 25.33], [0.0, 12.27, 26.62], [3.09, 13.52, 26.79], [1.53, 11.01, 26.79], [1.22, 15.68, 6.83], [3.38, 18.65, 6.83], [4.61, 17.17, 6.99], [2.3, 0.0, 8.22], [3.54, 16.32, 8.25], [1.07, 18.02, 8.25], [4.61, 17.17, 9.72], [3.48, 18.81, 9.66], [1.12, 15.52, 9.66], [1.12, 17.98, 11.11], [3.49, 16.35, 11.11], [4.61, 19.62, 11.1], [2.31, 17.17, 12.53], [3.5, 18.8, 12.53], [1.11, 15.53, 12.53], [0.0, 14.72, 13.95], [3.5, 16.35, 13.95], [1.11, 17.99, 13.95], [1.11, 15.53, 15.36], [3.5, 18.8, 15.36], [0.0, 17.17, 15.37], [2.31, 19.62, 16.78], [3.5, 16.35, 16.78], [1.11, 17.98, 16.78], [0.0, 17.17, 18.2], [3.5, 18.8, 18.2], [1.11, 15.53, 18.2], [1.11, 17.99, 19.61], [3.5, 16.35, 19.61], [0.0, 19.62, 19.61], [2.31, 17.17, 21.03], [3.5, 18.8, 21.03], [1.11, 15.53, 21.03], [4.61, 14.72, 22.45], [3.49, 16.35, 22.47], [1.14, 18.0, 22.48], [1.15, 15.57, 23.9], [3.52, 18.76, 23.86], [0.03, 17.15, 23.88], [2.32, 14.74, 25.32], [3.67, 16.26, 25.43], [1.06, 18.07, 25.33], [0.01, 17.37, 26.78], [3.28, 18.84, 26.75], [1.49, 15.81, 26.86], [0.01, 4.42, 43.65], [2.31, 2.46, 42.84], [0.0, 2.46, 41.19], [2.31, 4.42, 40.41], [4.61, 2.46, 37.99], [2.31, 4.42, 37.19], [4.61, 0.5, 35.51], [2.31, 2.46, 34.72], [0.01, 4.42, 32.22], [2.31, 2.46, 31.3], [4.61, 2.46, 29.68], [2.28, 0.38, 28.82], [0.01, 8.34, 43.65], [2.31, 6.38, 42.84], [0.0, 6.39, 41.19], [2.31, 8.35, 40.41], [4.61, 6.38, 37.99], [2.31, 8.35, 37.19], [4.61, 4.43, 35.51], [2.31, 6.39, 34.72], [0.03, 8.39, 32.26], [2.32, 6.39, 31.43], [0.03, 6.5, 29.76], [2.34, 4.54, 28.82], [0.01, 12.27, 43.65], [2.31, 10.31, 42.84], [0.0, 10.31, 41.19], [2.31, 12.27, 40.41], [4.61, 10.31, 37.99], [2.31, 12.27, 37.19], [4.61, 8.35, 35.51], [2.31, 10.31, 34.72], [4.61, 12.27, 32.34], [2.32, 10.43, 31.47], [0.02, 10.52, 29.83], [2.41, 8.49, 29.07], [0.01, 16.19, 43.65], [2.31, 14.23, 42.84], [0.0, 14.23, 41.19], [2.31, 16.19, 40.41], [4.61, 14.23, 37.99], [2.31, 16.2, 37.19], [4.61, 12.27, 35.51], [2.31, 14.23, 34.72], [4.58, 16.15, 32.26], [2.3, 14.12, 31.47], [4.6, 14.03, 29.83], [2.31, 12.27, 28.8], [0.01, 0.5, 43.65], [2.31, 18.16, 42.84], [0.0, 18.16, 41.19], [2.31, 0.5, 40.41], [4.61, 18.16, 37.99], [2.31, 0.5, 37.19], [4.61, 16.2, 35.51], [2.31, 18.16, 34.72], [4.6, 0.5, 32.22], [2.29, 18.16, 31.43], [4.58, 18.04, 29.76], [2.2, 16.06, 29.07]], "largest_force_eV_per_A": 0.062}, "notes_on_the_results": {"warnings": ["The Fermi level has reached r²SCAN's own conduction band, whose carriers hold it back, so the barriers are less sure. The edges are read just behind the relaxed atoms."]}, "run_times": ["structure search with the learned potential PET-MAD and D3 (240 atoms): 299 s on 16 vCPUs (AMD EPYC).", "r²SCAN+rVV10 potentials and edges of a bulk crystal in our DFT code (9 atoms): 6 s on 16 vCPUs (AMD EPYC).", "HSE06 band edges of a bulk crystal in our DFT code (9 atoms): 6 s on 16 vCPUs (AMD EPYC).", "r²SCAN+rVV10 relaxation of a slab in our DFT code, 2 runs (180 to 240 atoms): 153 to 2,278 s each on 16 vCPUs (Intel Xeon).", "r²SCAN+rVV10 single point of a slab in our DFT code (240 atoms): 457 s on 60 vCPUs (Intel Xeon).", "r²SCAN+rVV10 single point of a slab in our DFT code (180 atoms): 196 s on 16 vCPUs (Intel Xeon).", "r²SCAN+rVV10 relaxation of a slab in our DFT code (60 atoms): 371 s on 16 vCPUs (Intel Xeon).", "r²SCAN+rVV10 single point of a slab in our DFT code (60 atoms): 695 s on 16 vCPUs (Intel Xeon)."]}